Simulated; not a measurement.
{"title": "Diffusion of F through ordered TiTaN₂, as an interstitial", "series": ["F in conducting nitrides, between the sites", "Light impurities in ordered TiTaN₂, between the sites"], "method": "Plane-wave PAW DFT in VASP 6.6.1, in a neutral periodic cell of the ideal crystal, of fixed size, with no spin–orbit coupling. The supercells have no spin, though PBEsol tested the guest's main structures for a moment. The learned potentials PET-OMat-S 1.0 and PET-MAD-S 1.6 proposed structures and shaped the optimiser's steps, and give none of the values. r²SCAN relaxed them with quicker settings: a coarse 2×2×2 k-mesh, a smearing of 0.2 eV, a cutoff of 400 eV, and softer PAW datasets, some with fewer semicore shells. Those also gave the guest's force constants, by central differences with the host held still. Its final energies are single points at 500 eV, with the recommended or harder datasets, on a 5×5×5 mesh in the coarse mesh's density (Harris's energy), extrapolated from a smearing of 0.1 eV to none. For those each structure was given any symmetry that it had within 0.1 Å, and stretched to those datasets' lattice, which was relaxed at 800 eV. r²SCAN+rVV10, PBEsol and RPBE gave single points at those structures on the coarse mesh, stretched to each one's own lattice (for r²SCAN+rVV10 only to first order, by the pressure), and take r²SCAN's correction for the mesh and its force constants. Each relaxed its own gases and elements.", "search": "Between them the potentials found 23 forms and tried 122 paths. r²SCAN's runs on those that could matter numbered 22 for single points, 3 for relaxations and 4 for searches for saddles. Each new saddle that converged was followed down to its ends. Twenty random cases were searched again, harder and from another seed but with the same potentials. They gave no path that was over 0.02 eV (1%) lower. The guest may push out a host atom that stays near, but the crystal has no other defect. In a real film, grain boundaries are often much faster than the lattice.", "definitions": "A migration barrier is the highest saddle of the lowest path found on which the guest can travel without end in those directions, over its lowest form. Directions are on the conventional cell's three axes. The diffusivity is a lone interstitial's, from harmonic transition-state theory for each hop found, summed over the crystal's network of them. It counts only the guest's own vibrations, and leaves out the host's, tunnelling, recrossing, expansion, melting and changes of phase. The theory fails where a barrier is under a few kT, and an error of 0.1 eV is 0.75 decades at 400 °C. The activation energy and D₀ are those of the tangent to ln D against 1/kT. The permeability is the interstitials' steady flux times a film's thickness, with 1 bar of each named gas on one side and no guest on the other. It assumes a dilute solution, surfaces in equilibrium with the gases, and that no compound of the guest forms, so under a reactive gas it's only a coefficient, to be scaled down to the guest's real activity. A relaxation volume is the defect's swelling of the crystal at a fixed shape: the rise in the cell's pressure times its volume, over the bulk modulus for an even scaling of the perfect crystal. A free crystal's can differ much where the crystal is anisotropic or its atoms shift under pressure, and a small one even in sign. The strain energy is roughly what the even swelling would release, and hasn't been taken off.", "known_errors": "We found no sound measurement for this sort of guest and host, so these values are unchecked. In tests, a still finer mesh moved barriers by up to 0.04 eV (3%) in eight cases, harder datasets at 600 eV by up to 0.01 eV (1%) in six, and a self-consistent density by as much in five. The fine mesh's own correction can be 0.2 eV (about 10%), so the path that the coarse one chose may not be quite the lowest. The cell's size wasn't tested. Relaxation volumes come from the coarse mesh, and were up to 12% off for five interstitials, and probably about 20% for copper's vacancy, though one doubtful test gave 50%. A hop that seemed to lie well under the highest had only one single point, which can miss its top.", "doubts": ["Some of these results are doubtful; see the notes after them."], "host": {"name": "ordered TiTaN₂", "structure": "rock salt with its two metals in the γ-LiFeO₂ order, as a model of the random alloy", "space_group": "I4_1/amd (141)", "r²SCAN lattice constants, Å": [4.325, 4.325, 8.662], "r²SCAN bulk modulus, under a uniform stretch with no relaxation, GPa": 323, "supercell": "128 sites, about 12 Å or more from their images", "formation energy, eV per atom": {"r²SCAN": -1.48, "r²SCAN+rVV10": -1.56, "PBEsol": -1.53, "RPBE": -1.12}, "r²SCAN mean Bader charges, e": {"Ti": 1.72, "Ta": 2.0, "N": -1.86}}, "traps": "In r²SCAN, the N vacancy binds this guest by 3.23 eV. In r²SCAN, the Ta vacancy binds this guest by 1.50 eV. That vacancy isn't a plain one: when alone a host atom takes another element's site, and with the guest a host atom takes another element's site. In r²SCAN, the Ti vacancy binds this guest by 1.50 eV. With vacancies in equilibrium, r²SCAN has at most about 10^-17 of the guests as interstitials at 400 °C. So a measured diffusivity would be that much lower, unless the guest moves faster with vacancies, which wasn't calculated. Such traps lower the effective diffusivity, but not the steady permeation by interstitials.", "values": {"migration barrier within the (0 0 1) plane, eV": {"static": {"r²SCAN": 1.03, "r²SCAN+rVV10": 1.0, "PBEsol": 0.87, "RPBE": 0.9}, "with zero-point energies": {"r²SCAN": 1.02, "r²SCAN+rVV10": 1.0, "PBEsol": 0.86, "RPBE": 0.89}}, "migration barrier in all three dimensions, eV": {"static": {"r²SCAN": 1.06, "r²SCAN+rVV10": 1.05, "PBEsol": 0.88, "RPBE": 0.9}, "with zero-point energies": {"r²SCAN": 1.06, "r²SCAN+rVV10": 1.05, "PBEsol": 0.87, "RPBE": 0.9}}, "agreement": "r²SCAN, r²SCAN+rVV10, PBEsol and RPBE put the lowest static barrier from 0.87 to 1.03 eV, a spread of 16% of r²SCAN's value.", "diffusivity in the fastest direction": {"direction, in r²SCAN at 400 °C": "All lie within 0.2 decades.", "log₁₀ D, with D in m²/s": {"100 °C": {"r²SCAN": -20.9, "r²SCAN+rVV10": -20.6, "PBEsol": -18.5, "RPBE": -19.0}, "400 °C": {"r²SCAN": -14.6, "r²SCAN+rVV10": -14.5, "PBEsol": -13.3, "RPBE": -13.5}, "800 °C": {"r²SCAN": -11.6, "r²SCAN+rVV10": -11.6, "PBEsol": -10.8, "RPBE": -11.0}}, "activation energy at 400 °C, eV": {"r²SCAN": 1.05, "r²SCAN+rVV10": 1.04, "PBEsol": 0.87, "RPBE": 0.9}, "log₁₀ D₀ at 400 °C, with D₀ in m²/s": {"r²SCAN": -6.7, "r²SCAN+rVV10": -6.7, "PBEsol": -6.8, "RPBE": -6.8}}, "diffusivity in the slowest direction": {"direction, in r²SCAN at 400 °C": "All lie within 0.2 decades.", "log₁₀ D, with D in m²/s": {"100 °C": {"r²SCAN": -21.0, "r²SCAN+rVV10": -20.8, "PBEsol": -18.7, "RPBE": -19.2}, "400 °C": {"r²SCAN": -14.7, "r²SCAN+rVV10": -14.5, "PBEsol": -13.5, "RPBE": -13.8}, "800 °C": {"r²SCAN": -11.8, "r²SCAN+rVV10": -11.8, "PBEsol": -11.1, "RPBE": -11.3}}, "activation energy at 400 °C, eV": {"r²SCAN": 1.03, "r²SCAN+rVV10": 1.01, "PBEsol": 0.86, "RPBE": 0.9}, "log₁₀ D₀ at 400 °C, with D₀ in m²/s": {"r²SCAN": -7.0, "r²SCAN+rVV10": -7.0, "PBEsol": -7.1, "RPBE": -7.1}}, "log₁₀ of the permeability in the fastest direction, in atoms m⁻¹ s⁻¹": {"under F₂": {"100 °C": {"r²SCAN": -11.4, "r²SCAN+rVV10": -11.7, "PBEsol": -23.1, "RPBE": -19.6}, "400 °C": {"r²SCAN": 1.8, "r²SCAN+rVV10": 1.6, "PBEsol": -4.7, "RPBE": -2.7}, "800 °C": {"r²SCAN": 8.0, "r²SCAN+rVV10": 7.8, "PBEsol": 3.9, "RPBE": 5.1}}, "under HF and H₂": {"100 °C": {"r²SCAN": -48.8, "r²SCAN+rVV10": -49.1, "PBEsol": -60.2, "RPBE": -55.3}, "400 °C": {"r²SCAN": -19.1, "r²SCAN+rVV10": -19.3, "PBEsol": -25.4, "RPBE": -22.7}, "800 °C": {"r²SCAN": -5.3, "r²SCAN+rVV10": -5.4, "PBEsol": -9.2, "RPBE": -7.5}}}}, "the lowest form, in r²SCAN": {"form": "The guest lies 0.74 Å from the nearest site, which is one of N. Site with no atom of its own within 0.7 Å: N (0.7 Å from the guest). An atom of N (2.2 Å from the guest) lies off the sites, or shares one.", "guest's nearest atoms' distances, Å": {"Ti": [2.04], "Ta": [2.11, 2.11], "N": [2.16, 2.5, 2.5, 2.55]}, "guest's Bader charge, e": -0.83, "guest's Bader volume, Å³": 8.6, "quanta of the guest's vibrations, meV": [49, 50, 59], "relaxation volume, Å³": 15.3, "strain energy of the fixed cell, eV": 0.18, "atoms around the guest (x y z from it, Å)": "Ti 1.97 -0.40 -0.39; Ta -0.44 2.03 -0.37; Ta -0.44 -0.37 2.03; N -1.32 -1.18 -1.24; N 1.73 -0.38 1.76; N 1.71 1.79 -0.38; N -0.48 1.77 1.78; Ta -0.48 -2.74 -0.37; Ti -0.47 -0.37 -2.76; Ti -2.83 -0.38 -0.36; N 1.62 -0.39 -2.49; Ti 1.67 1.77 1.79; N 1.63 -2.52 -0.40; N -0.44 -2.52 1.74; N -0.48 1.71 -2.54; N -2.59 1.71 -0.43; N -2.60 -0.41 1.71"}, "the highest saddle for travel within the (0 0 1) plane, in r²SCAN": {"on a hop in which": "the guest moves 2.16 Å", "form": "The guest lies 1.25 Å from the nearest site, which is one of N. Site with no atom of its own within 0.7 Å: N (1.2 Å from the guest). An atom of N (2.0 Å from the guest) lies off the sites, or shares one.", "guest's nearest atoms' distances, Å": {"Ti": [1.86], "Ta": [1.98], "N": [2.01, 2.17]}, "guest's Bader charge, e": -0.79, "guest's Bader volume, Å³": 7.7, "quanta of the guest's vibrations across the path, meV": [68, 79], "relaxation volume, Å³": 14.8, "strain energy of the fixed cell, eV": 0.17, "atoms around the guest (x y z from it, Å)": "Ti 0.00 1.56 -1.02; Ta 0.00 -1.00 1.71; N 0.00 -1.52 -1.31; N 0.00 1.34 1.71; N 2.11 1.20 -0.74; N -2.11 1.20 -0.74; Ta -2.18 -1.06 -0.90; Ta 2.18 -1.06 -0.90; N 2.10 -0.94 1.36; N -2.10 -0.94 1.36; Ti 2.17 1.19 1.46; Ti -2.17 1.19 1.46; Ti 0.00 -0.93 -3.09; N 0.00 1.24 -3.00; Ti 0.00 -3.26 -0.70; N 0.00 -3.16 1.40"}, "the highest saddle for travel in all three dimensions, in r²SCAN": {"on a hop in which": "the guest moves 2.19 Å", "form": "The guest lies 1.28 Å from the nearest site, which is one of N. Site with no atom of its own within 0.7 Å: N (1.3 Å from the guest). An atom of N (2.0 Å from the guest) lies off the sites, or shares one.", "guest's nearest atoms' distances, Å": {"Ti": [1.85], "Ta": [1.98], "N": [2.02, 2.16]}, "guest's Bader charge, e": -0.78, "guest's Bader volume, Å³": 7.7, "quanta of the guest's vibrations across the path, meV": [68, 81], "relaxation volume, Å³": 15.4, "strain energy of the fixed cell, eV": 0.18, "atoms around the guest (x y z from it, Å)": "Ti -1.51 1.07 -0.06; Ta 1.06 -1.67 -0.04; N 1.57 1.26 -0.09; N -1.29 -1.73 -0.11; N -1.17 0.81 2.06; Ta 1.13 0.92 2.11; N -1.18 0.76 -2.17; N 0.97 -1.30 2.07; Ti 1.09 0.90 -2.24; N 0.97 -1.32 -2.19; Ti -1.16 -1.47 2.08; Ta -1.18 -1.46 -2.28; Ta 0.98 3.11 -0.09; N -1.21 3.04 -0.04; Ti 3.31 0.70 -0.09; N 3.19 -1.40 -0.06"}, "path": {"about": "These hops can be repeated without end, with any steps between forms that differ by under 0.35 Å, which are taken to have no barrier and aren't listed. Energies here are r²SCAN's with the quicker settings, which can be 0.1 eV or more off, over form A, which is the lowest. A form with no energy wasn't fully relaxed in DFT, and its shape may be a learned potential's.", "forms": {"A": {"energy, eV": 0.0, "form": "The guest lies 0.74 Å from the nearest site, which is one of N. Site with no atom of its own within 0.7 Å: N (0.7 Å from the guest). An atom of N (2.2 Å from the guest) lies off the sites, or shares one.", "guest's nearest atoms' distances, Å": {"Ti": [2.04], "Ta": [2.11, 2.11], "N": [2.16, 2.5, 2.5, 2.55]}}, "B": {"energy, eV": 0.21, "form": "The guest lies 1.73 Å from the nearest site, which is one of N.", "guest's nearest atoms' distances, Å": {"Ti": [2.01, 2.01], "N": [2.15, 2.15, 2.23, 2.23], "Ta": [2.16, 2.16]}}}, "hops": [{"from": "A", "to": "B", "in which": "the guest moves 1.29 Å and an atom of N moves 1.23 Å", "top, eV": 0.65}, {"from": "B", "to": "B", "in which": "the guest moves 2.16 Å", "top, eV": 1.04}, {"from": "B", "to": "A", "in which": "the guest moves 1.29 Å and an atom of N moves 1.23 Å", "top, eV": 0.65}]}, "notes_on_the_results": {"doubts": ["In r²SCAN, vacancies of all its elements, in the crystal's own proportions, cost only -0.56 eV each. So the real crystal is probably full of them, and the ideal one may describe it poorly."]}, "run_times": ["a perfect crystal, relaxed in r²SCAN in VASP, 4 runs (1 to 8 atoms): 60 to 2,772 s each on 32 vCPUs (AMD EPYC, Intel Xeon).", "a perfect crystal, relaxed in PBEsol in VASP, 3 runs (1 to 8 atoms): 65 to 1,221 s each on 32 vCPUs (AMD EPYC, Intel Xeon).", "a perfect crystal, relaxed in RPBE in VASP, 3 runs (1 to 8 atoms): 53 to 1,261 s each on 32 vCPUs (AMD EPYC).", "a perfect crystal, relaxed in r²SCAN+rVV10 in VASP, 3 runs (1 to 8 atoms): 73 to 1,289 s each on 32 vCPUs (AMD EPYC).", "a reference gas, relaxed in r²SCAN in VASP, with its vibrations, 4 runs (2 atoms): 197 to 355 s each on 16 vCPUs (AMD EPYC, Intel Xeon).", "a reference gas, relaxed in PBEsol in VASP, with its vibrations, 4 runs (2 atoms): 131 to 195 s each on 16 vCPUs (AMD EPYC, Intel Xeon).", "a reference gas, relaxed in RPBE in VASP, with its vibrations, 4 runs (2 atoms): 90 to 185 s each on 16 vCPUs (AMD EPYC).", "a reference gas, relaxed in r²SCAN+rVV10 in VASP, with its vibrations, 4 runs (2 atoms): 550 to 1,448 s each on 16 vCPUs (AMD EPYC).", "single points in r²SCAN and r²SCAN+rVV10 in VASP, with Bader charges by critic2, and r²SCAN's levels on the fine mesh, 5 runs (128 to 129 atoms): 5,234 to 14,758 s each on 32 vCPUs (AMD EPYC, Intel Xeon).", "a PBEsol single point in VASP, on the coarse mesh, 5 runs (128 to 129 atoms): 885 to 1,478 s each on 16 vCPUs (AMD EPYC, Intel Xeon).", "a RPBE single point in VASP, on the coarse mesh, 5 runs (128 to 129 atoms): 1,067 to 1,638 s each on 16 vCPUs (AMD EPYC, Intel Xeon).", "a search for forms and paths with the learned potential PET-OMat-S 1.0, which only proposes structures (129 atoms): 684 s on 8 vCPUs (Intel Xeon).", "a search for forms and paths with the learned potential PET-MAD-S 1.6, which only proposes structures (129 atoms): 1,979 s on 8 vCPUs (AMD EPYC).", "the choice of the next runs, with any further paths from the learned potential PET-OMat-S 1.0, 5 runs: 2 to 3 s each on 4 vCPUs (AMD EPYC).", "a r²SCAN single point in VASP, to screen a proposed structure, 22 runs (129 atoms): 652 to 1,561 s each on 16 vCPUs (AMD EPYC, Intel Xeon).", "a r²SCAN relaxation in VASP, with the guest's force constants, 3 runs (129 atoms): 4,911 to 7,034 s each on 32 vCPUs (AMD EPYC, Intel Xeon).", "a r²SCAN search for a saddle in VASP, with the guest's force constants and a descent to its ends, 4 runs (129 atoms): 9,231 to 18,359 s each on 32 vCPUs (AMD EPYC).", "PBEsol single points in VASP, with and without spin, 2 runs (129 atoms): 2,138 to 2,509 s each on 16 vCPUs (AMD EPYC)."]}